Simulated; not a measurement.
{"material": "Fm-3m Co₂FeGa(100) on C2/m Al₂O₃(100)", "family": "metals on semiconductors and insulators", "design": {"substrate": "Al2O3 C2/m", "film": "Co2FeGa", "fit": 1}, "method": "One abrupt interface between two stoichiometric slabs in vacuum, at 0 K, with the film strained to the substrate. Indices are on the axes of each space group's standard setting. Each crystal was relaxed beforehand in r²SCAN+rVV10 in VASP. The learned potential PET-MAD ranked its faces and endings, and with D3 chose the arrangement, and but for magnetic metals and some other magnets set the film's thinning and inner displacements and each slab's far face, which DFT holds as they are. r²SCAN+rVV10 in our DFT code (PAW, 480 eV, dipole correction) relaxed up to 6 Å on each side of the interface, and the same atoms of each slab alone, for up to three pairs of endings. The values are those of the pair with the highest work of separation less the cost of its two cuts, which is the potential's less what the bare slabs gain in DFT. Band edges are those of the unstrained bulk crystals in HSE06, plus any spin–orbit shift from r²SCAN in VASP, lined up by the atoms' potentials in each slab's middle, and followed to the interface along any field there.", "check_against_measurements": {"summary": "The barriers were compared with published measurements on 249 pairs, whatever face was measured and with a pair's two barriers related by its measured gap, and were 0.45 eV off for electrons and 0.53 for holes (root mean square), with the largest misses on wide gaps. Their differences between two substrates under one metal beat predicting none, though for electrons only narrowly without the gaps of over 5 eV, but those between two metals on one substrate didn't: they were 0.44 eV off against 0.38, though 70% of those measured at 0.2 eV or more had the right sign. The works were compared with those of 62 pairs, mostly from liquid drops on ceramics or glass and then raised by 28% (the median by which the solid metals' calculated surface energies exceed their liquids' measured surface tensions), and were 0.76 J/m² too high on average, most of all on nitrides, SiC and diamond, and their differences were worse than predicting none (1.04 against 0.54 J/m²). The dipole is unchecked. Where two metals' barriers were calculated to differ by 0.65 eV or more, the measured difference was typically a third of that, so a ranking of metals is the calculation's, and may not hold in real contacts. The 25 electron barriers that were calculated at 0.6 eV or less, with 1.5 eV or more for holes, were 0.5 eV too low on average. About a fifth of the library was added after this comparison: most of its magnets, ordered alloys and semimetals, every crystal of over 24 atoms, and those with Pr, Nd or a noble gas. Eleven electron barriers with those metals, seven of them Cr's, were then 0.77 eV off, or 0.43 without Cr on BN, which was 2.2 eV too low. Three more were stopped unfinished.", "properties": {"electron barrier": {"bar": "missed, with an error in a change of substrate of 0.63 eV, against a bar of 0.40 and 1.31 for predicting no change", "least_change_taken_as_resolved": "0.65 eV"}, "hole barrier": {"bar": "missed, with an error in a change of substrate of 0.80 eV, against a bar of 0.40 and 1.71 for predicting no change", "least_change_taken_as_resolved": "0.8 eV"}}, "failed": {"a barrier's change between two metals on one substrate": "an error of 0.44 eV, against a bar of 0.40 and 0.38 for predicting no change", "work of separation": "an error in a change of 1.04 J/m², against a bar of 0.45 and 0.54 for predicting no change"}}, "known_limit": "Against measurements of liquid metals on crystals with a gap, this method's works of separation did worse than predicting no change. They are those of ideal, clean faces, and can be many times the measured ones, above all on diamond, SiC and nitrides. Our DFT code often warns that a k-mesh, which is shifted off Γ, lacks the crystal's symmetry. For 107 bulk crystals with that warning, the HSE06 gaps were within 0.1 eV of VASP's. Its effect on the slabs is untested.", "warnings": ["r²SCAN often makes a magnetic metal's moments too large, as it may Co₂FeGa's.", "Nothing tests how far the two crystals would react in time, or whether this interface could be grown. Other faces, endings or oxygen contents can give very different values."], "substrate": {"formula": "Al2O3", "space_group": "C2/m", "lattice_lengths_A": [11.754, 2.903, 5.61], "face": "(100)", "cells_in_the_ending": 1, "outer_planes_before_relaxing": "AlO₂, Al at 0.9 Å, O₂ at 2.0 Å", "on_the_relaxed_bare_face": "each element's outermost atom lies at a depth of 0.0 Å for O and 0.3 Å for Al", "hse06_gap_eV": 6.64, "r2scan_rvv10_gap_without_spin_orbit_coupling_eV": 5.57, "spin_orbit_coupling_included": false, "bare_ionisation_energy_eV": 7.94, "bare_electron_affinity_eV": 1.3}, "film": {"formula": "Co2FeGa", "space_group": "Fm-3m", "lattice_lengths_A": [5.653, 5.653, 5.653], "face": "(100)", "cells_in_the_ending": 1, "outer_planes_before_relaxing": "Co₂, FeGa at 1.4 Å, Co₂ at 2.8 Å", "on_the_relaxed_bare_face": "each element's outermost atom lies at a depth of 0.0 Å for Co, 1.5 Å for Ga and 1.5 Å for Fe", "note": "The lattice lengths are the unstrained crystal's, and the bare levels the strained film's.", "bare_work_function_eV": 4.24}, "fit": "2 cells of Co₂FeGa(100) on 2 of Al₂O₃(100), with [010] along [001], in 32.6 Å² and 120 atoms; the film is strained by +2.7% and −0.8% in the plane and −1.1% along its normal", "values": {"electron_barrier_eV": 1.82, "hole_barrier_eV": 4.82, "work_of_separation_J_per_m2": 1.55, "shortest_distance_across_A": 2.1, "interface_dipole_eV": 1.12}, "standard_errors": {}, "definitions": {"electron_barrier_eV": "The substrate's conduction edge less the Fermi level.", "hole_barrier_eV": "The Fermi level less the substrate's valence edge.", "work_of_separation_J_per_m2": "The energy to part the interface into two relaxed slabs, with the film still strained.", "shortest_distance_across_A": "The shortest distance between an atom of the substrate and one of the film.", "interface_dipole_eV": "How far joining raises the film's levels against the substrate's, from where a common vacuum level puts them."}, "search": ["the learned potential PET-MAD, with D3's dispersion, relaxed 32 placings of 2 pairs of endings, and has a work of separation of 1.43 J/m² for this one", "Al₂O₃ ends, before relaxing and in one cell of its face, in AlO₂, Al at 0.9 Å, O₂ at 2.0 Å", "Co₂FeGa ends, before relaxing and in one cell of its face, in Co₂, FeGa at 1.4 Å, Co₂ at 2.8 Å", "the potential has no spin, and was given Ni in place of Co and Cr in place of Fe", "in the search, magnetic Co₂FeGa kept its bulk's structure throughout"], "other_endings": ["in the same DFT with Co₂FeGa ending in FeGa, Co₂ at 1.4 Å, FeGa at 2.8 Å, which ranks 0.69 J/m² behind: electron barrier 1.16 eV, hole barrier 5.48 eV, dipole +1.48 eV and work of separation 0.83 J/m², with a bare work function of 3.93 eV for Co₂FeGa and Fe–O nearest across (its joined cell's furthest atom, of Co, moved 0.13 Å)"], "bonding": "shortest distance across 2.10 Å (Co–O, the film's atom first); contacts within 1.17 times their covalent radii and 0.7 Å of both atoms' shortest: Co–O 12.3 per nm² at 2.10–2.11 Å", "magnetism": ["bulk Co₂FeGa is ferromagnetic, with 1.2 µB on Co and 2.9 µB on Fe and 5.1 µB for each formula unit, which came lowest from 10 collinear starts in VASP's r²SCAN before it was relaxed, by 144 meV for each magnetic atom; longer and non-collinear orders weren't tried, and the real crystal's may differ", "in our DFT code's spheres, which differ from VASP's, its magnetic atoms nearest the interface have 1.8 µB on Co, against 1.9 µB on Co at the bare face; inside the slab they have 3.0 µB on Fe and 1.4 µB on Co", "with spins started as in the bulk, the joined cell has 56.9 µB, and its parts 57.1"], "moments_of_the_structures_atoms_bohr_magnetons": [0.0, 0.0, 0.0, 0.0, -0.0, -0.0, -0.0, 0.0, -0.0, 0.0, 0.0, -0.0, -0.0, 0.0, -0.0, -0.0, -0.0, 0.0, 0.0, 0.0, 0.0, 0.0, -0.0, 0.0, 0.0, 0.0, 0.0, 0.0, 0.0, 0.0, 0.0, 0.0, 0.0, 0.0, 0.0, 0.0, 0.0, -0.01, 0.0, 0.0, -0.0, 0.0, 0.0, -0.0, -0.0, -0.0, 0.0, 0.0, -0.0, 0.0, 0.0, -0.0, -0.0, 0.0, 0.0, 0.0, -0.0, 0.0, 0.0, 0.0, 0.0, 0.0, -0.0, 0.0, 0.0, 0.0, 0.0, 0.0, 0.0, 0.0, 0.0, 0.0, 0.0, 0.0, 0.0, 0.0, 0.0, -0.0, 0.0, 0.0, 3.22, -0.07, 1.56, 1.56, 2.96, -0.06, 1.37, 1.37, 2.95, -0.06, 1.35, 1.35, 2.97, -0.06, 1.49, 1.49, 3.06, -0.05, 1.77, 1.78, 3.23, -0.07, 1.56, 1.56, 2.96, -0.06, 1.37, 1.37, 2.95, -0.06, 1.35, 1.35, 2.95, -0.06, 1.49, 1.49, 3.03, -0.06, 1.78, 1.77], "structure": {"cell_A": [[0.0, 5.61, 0.0], [-5.806, 0.0, 0.0], [0.0, 0.0, 50.4]], "symbols": "O O Al Al O O Al Al O O O O Al Al O O Al Al O O O O Al Al O O Al Al O O O O Al Al O O Al Al O O O O Al Al O O Al Al O O O O Al Al O O Al Al O O O O Al Al O O Al Al O O O O Al Al O O Al Al O O Fe Ga Co Co Fe Ga Co Co Fe Ga Co Co Fe Ga Co Co Fe Ga Co Co Fe Ga Co Co Fe Ga Co Co Fe Ga Co Co Fe Ga Co Co Fe Ga Co Co", "substrate_atoms": 80, "positions_from_the_learned_potential_A": [[-1.45, 1.14, 7.42], [-1.45, 4.31, 7.45], [-2.9, 5.53, 7.68], [-1.45, 2.72, 8.26], [-2.9, 2.7, 9.28], [-2.9, 5.56, 9.5], [-1.45, 5.52, 10.47], [-2.9, 2.8, 11.16], [-1.45, 3.97, 11.25], [-1.45, 1.45, 11.36], [-2.9, 2.64, 13.11], [-0.0, 0.11, 13.23], [-1.45, 1.28, 13.28], [-2.9, 4.16, 14.04], [-1.45, 4.11, 15.03], [-1.45, 1.41, 15.13], [-2.9, 1.36, 16.12], [-1.45, 4.23, 16.88], [-2.9, 5.41, 16.93], [-0.0, 2.88, 17.05], [-1.45, 4.06, 18.81], [-1.45, 1.53, 18.94], [-2.9, 2.71, 18.98], [-1.45, 5.59, 19.75], [-2.9, 5.54, 20.73], [-2.9, 2.83, 20.84], [-1.45, 2.78, 21.82], [-2.9, 0.05, 22.59], [-1.45, 1.23, 22.63], [-1.45, 4.31, 22.76], [-2.91, 5.48, 24.53], [-5.8, 2.96, 24.65], [-1.45, 4.13, 24.65], [-2.91, 1.4, 25.44], [-1.45, 1.37, 26.42], [-1.45, 4.23, 26.55], [-5.8, 4.2, 27.51], [-1.45, 1.39, 28.26], [-0.01, 2.65, 28.37], [-0.01, 0.14, 28.38], [-4.35, 1.14, 7.42], [-4.35, 4.31, 7.45], [-5.81, 5.53, 7.68], [-4.35, 2.72, 8.26], [-5.81, 2.7, 9.28], [-5.8, 5.56, 9.5], [-4.35, 5.52, 10.47], [-5.8, 2.8, 11.16], [-4.35, 3.97, 11.25], [-4.35, 1.45, 11.36], [-5.81, 2.64, 13.11], [-2.9, 0.11, 13.23], [-4.35, 1.28, 13.28], [0.0, 4.16, 14.04], [-4.35, 4.11, 15.03], [-4.35, 1.41, 15.13], [0.0, 1.36, 16.12], [-4.35, 4.23, 16.88], [0.0, 5.41, 16.93], [-2.9, 2.88, 17.05], [-4.35, 4.06, 18.81], [-4.35, 1.53, 18.94], [0.0, 2.71, 18.98], [-4.35, 5.59, 19.75], [0.0, 5.54, 20.73], [0.0, 2.83, 20.84], [-4.35, 2.78, 21.82], [0.0, 0.05, 22.59], [-4.35, 1.23, 22.63], [-4.35, 4.31, 22.76], [-5.8, 5.48, 24.53], [-2.9, 2.96, 24.65], [-4.35, 4.13, 24.65], [-5.79, 1.4, 25.44], [-4.35, 1.37, 26.46], [-4.35, 4.23, 26.55], [-2.9, 4.2, 27.51], [-4.35, 1.39, 28.36], [-2.89, 2.65, 28.37], [-2.89, 0.14, 28.38], [-4.35, 1.4, 42.98], [-4.35, 4.2, 42.98], [-2.9, 2.8, 41.58], [-5.8, 2.8, 41.58], [-1.45, 1.4, 40.18], [-4.35, 1.4, 40.18], [-5.8, 2.8, 38.78], [-5.8, 5.6, 38.78], [-4.35, 1.4, 37.38], [-4.35, 4.2, 37.38], [-5.8, 5.6, 35.98], [-5.8, 2.8, 35.98], [-1.45, 1.4, 34.59], [-4.35, 1.4, 34.59], [-2.9, 5.6, 33.19], [-5.8, 5.6, 33.19], [-4.35, 1.4, 31.79], [-1.45, 1.4, 31.79], [-5.8, 5.6, 30.39], [-5.8, 2.8, 30.39], [-1.45, 4.2, 42.98], [-1.45, 1.4, 42.98], [-5.8, 5.6, 41.58], [-2.9, 5.6, 41.58], [-4.35, 4.2, 40.18], [-1.45, 4.2, 40.18], [-2.9, 5.6, 38.78], [-2.9, 2.8, 38.78], [-1.45, 4.2, 37.38], [-1.45, 1.4, 37.38], [-2.9, 2.8, 35.98], [-2.9, 5.6, 35.98], [-4.35, 4.2, 34.59], [-1.45, 4.2, 34.59], [-5.8, 2.8, 33.19], [-2.9, 2.8, 33.19], [-1.45, 4.2, 31.79], [-4.35, 4.2, 31.79], [-2.9, 2.8, 30.39], [-2.9, 5.6, 30.39]], "relaxed_positions_A": [[-1.45, 1.14, 7.42], [-1.45, 4.31, 7.45], [-2.9, 5.53, 7.68], [-1.45, 2.72, 8.26], [-2.9, 2.7, 9.28], [-2.9, 5.56, 9.5], [-1.45, 5.52, 10.47], [-2.9, 2.8, 11.16], [-1.45, 3.97, 11.25], [-1.45, 1.45, 11.36], [-2.9, 2.64, 13.11], [0.0, 0.11, 13.23], [-1.45, 1.28, 13.28], [-2.9, 4.16, 14.04], [-1.45, 4.11, 15.03], [-1.45, 1.41, 15.13], [-2.9, 1.36, 16.12], [-1.45, 4.23, 16.88], [-2.9, 5.41, 16.93], [0.0, 2.88, 17.05], [-1.45, 4.06, 18.81], [-1.45, 1.53, 18.94], [-2.9, 2.71, 18.98], [-1.45, 5.59, 19.75], [-2.9, 5.54, 20.73], [-2.9, 2.83, 20.84], [-1.45, 2.78, 21.82], [-2.9, 0.05, 22.59], [-1.45, 1.23, 22.63], [-1.45, 4.31, 22.76], [-2.9, 5.49, 24.52], [-5.8, 2.96, 24.63], [-1.45, 4.13, 24.68], [-2.9, 1.41, 25.45], [-1.45, 1.38, 26.43], [-1.45, 4.24, 26.55], [-5.81, 4.21, 27.53], [-1.45, 1.4, 28.3], [0.0, 2.65, 28.36], [0.0, 0.16, 28.39], [-4.35, 1.14, 7.42], [-4.35, 4.31, 7.45], [-5.81, 5.53, 7.68], [-4.35, 2.72, 8.26], [-5.81, 2.7, 9.28], [-5.8, 5.56, 9.5], [-4.35, 5.52, 10.47], [-5.8, 2.8, 11.16], [-4.35, 3.97, 11.25], [-4.35, 1.45, 11.36], [-5.81, 2.64, 13.11], [-2.9, 0.11, 13.23], [-4.35, 1.28, 13.28], [0.0, 4.16, 14.04], [-4.35, 4.11, 15.03], [-4.35, 1.41, 15.13], [0.0, 1.36, 16.12], [-4.35, 4.23, 16.88], [0.0, 5.41, 16.93], [-2.9, 2.88, 17.05], [-4.35, 4.06, 18.81], [-4.35, 1.53, 18.94], [0.0, 2.71, 18.98], [-4.35, 5.59, 19.75], [0.0, 5.54, 20.73], [0.0, 2.83, 20.84], [-4.35, 2.78, 21.82], [0.0, 0.05, 22.59], [-4.35, 1.23, 22.63], [-4.35, 4.31, 22.76], [-5.8, 5.49, 24.52], [-2.9, 2.96, 24.63], [-4.35, 4.13, 24.68], [-5.8, 1.41, 25.45], [-4.35, 1.38, 26.43], [-4.35, 4.24, 26.55], [-2.9, 4.21, 27.53], [-4.35, 1.4, 28.31], [-2.9, 2.65, 28.36], [-2.9, 0.16, 28.39], [-4.35, 1.4, 43.17], [-4.35, 4.21, 43.17], [-2.9, 2.81, 41.78], [-5.81, 2.81, 41.78], [-1.45, 1.4, 40.38], [-4.35, 1.4, 40.38], [-5.81, 2.81, 38.98], [-5.81, 5.61, 38.98], [-4.35, 1.4, 37.58], [-4.35, 4.21, 37.58], [-5.81, 5.61, 36.18], [-5.81, 2.81, 36.18], [-1.45, 1.4, 34.78], [-4.35, 1.4, 34.8], [-2.91, 5.6, 33.36], [-5.79, 5.6, 33.36], [-4.35, 1.4, 32.0], [-1.45, 1.41, 32.0], [-5.85, 5.63, 30.48], [-5.85, 2.78, 30.47], [-1.45, 4.21, 43.17], [-1.45, 1.4, 43.17], [-5.81, 5.61, 41.78], [-2.9, 5.61, 41.78], [-4.35, 4.21, 40.38], [-1.45, 4.21, 40.38], [-2.9, 5.61, 38.98], [-2.9, 2.81, 38.98], [-1.45, 4.21, 37.58], [-1.45, 1.4, 37.58], [-2.9, 2.81, 36.18], [-2.9, 5.61, 36.18], [-4.35, 4.21, 34.78], [-1.45, 4.21, 34.79], [-5.79, 2.81, 33.36], [-2.91, 2.81, 33.36], [-1.45, 4.21, 32.03], [-4.35, 4.21, 31.91], [-2.86, 2.78, 30.47], [-2.85, 5.63, 30.48]], "largest_force_eV_per_A": 0.06}, "run_times": ["structure search with the learned potential PET-MAD and D3 (120 atoms): 277 s on 16 vCPUs (AMD EPYC).", "r²SCAN+rVV10 potentials and edges of a bulk crystal in our DFT code (10 atoms): 5 s on 16 vCPUs (Intel Xeon).", "HSE06 band edges of a bulk crystal in our DFT code (10 atoms): 27 s on 16 vCPUs (Intel Xeon).", "r²SCAN+rVV10 relaxation of a slab in our DFT code, 5 runs (40 to 120 atoms): 64 to 2,050 s each on 16 vCPUs (AMD EPYC, Intel Xeon).", "r²SCAN+rVV10 single point of a slab in our DFT code, 2 runs (120 atoms): 355 to 526 s each on 60 vCPUs (Intel Xeon).", "r²SCAN+rVV10 single point of a slab in our DFT code, 3 runs (40 to 80 atoms): 91 to 147 s each on 16 vCPUs (AMD EPYC)."]}